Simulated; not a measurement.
{"property": "nucleation of a metal on a surface: a small cluster, flat against heaped", "metal": "Nb", "atoms": 3, "substrate": "Ru(0001), with a full layer of H in fcc hollows", "series": ["Nb clusters on Ru(0001), with a full layer of H in fcc hollows, by the number of atoms", "Clusters of 3 atoms on Ru(0001), with a full layer of H in fcc hollows, by the metal", "Clusters of 3 Nb atoms, by the substrate"], "slab": "The slab was cut from the bulk crystal, with 4 atomic layers. The lowest 2 are held at the bulk's places. Its cell has 80 atoms.", "method": "Plane-wave PAW DFT, with a dipole correction, a 3×3 k-mesh and 0.15 eV of Gaussian smearing, from which the energies are extrapolated to none. r²SCAN+rVV10 (cutoff 510 eV) chose the structures. RPBE (510 eV) and PBEsol (510 eV) relaxed those again wherever they give a value, with no wider search. All are on r²SCAN+rVV10's lattice. In the DFT code each final energy had a search for lower electronic states with collinear spins, which doesn't try every magnetic order. There is no spin–orbit, zero-point or thermal term, and no vibrations were calculated. The free atom is in each method's lowest state, which needn't be the real atom's.", "search": "The learned potentials PET-MAD-S v1.6.0 and PET-OMat-S v1.0.0 (with D3) and a third one relaxed 370 random, grown and altered starts, and any that split or came within 4.3 Å of its periodic image was dropped. r²SCAN+rVV10 at 450 eV on a 2×2 k-mesh shifted off Γ began to relax 8 of their low structures, and went on with 3, of which 2 had the full settings. A potential also chose some of the relaxations' steps, but every structure here ends on DFT's own forces (at most 0.06 eV/Å, or 0.08 in the other relaxed methods).", "definitions": "A cluster is heaped if an atom sits on top of others, or stands over 1.2 Å above one and clearly further from the slab, so an upright one counts. Any other is called flat, and can be tilted, puckered or even three-dimensional. Either may be a saddle. One under which a bond of the slab has parted counts apart, as reacted. Reactions, alloying and defects weren't searched for. But for their difference, the energies are of the lower of flat and heaped, and a positive binding is a gain.", "known_errors": "This method missed our own marks against measurements. In r²SCAN+rVV10, dimers' binding on metals had a median error of 47% (0.09 eV; always guessing the measured median gives 34%), too strong in 6 of 14, with the right sign in 10 of 11 changes over 0.1 eV. Lone atoms' binding, nearly all on metals, had a median error of 26% (0.53 eV; always guessing the measured median gives 15%), too strong in 21 of 26, with the right sign in 48 of 62 changes over 0.1 eV. Whether the flat cluster of six is the lower gave the observed wetting in 50 of 59 pairs, and wrongly said 'wets' in 9 and 'does not wet' in 0, while guessing that metals alone are wetted gets 50. No nitride, silica or passivated face was among these. A search of twice the effort from another seed, on 25 random pairs of this sort, ended over 0.1 eV lower for 8 of 129 structures and as much higher for 1 (by at most 1.2 eV, or 11% of that one's binding against free atoms). It found 6 forms that the first hadn't, and missed 3. With a denser mesh (and a metal one layer thicker) or a wider sheet, the binding per atom of 12 clusters of four against free atoms moved by at most 0.09 eV (2%). Heaped less flat moved by at most 0.11 eV (10% of its mean size), but for one case whose new search missed the lowest heap, by 2.0 eV.", "doubts": ["Some of these results are doubtful; see the notes after them."], "energies_eV": {"binding per atom, against lone adatoms": {"r²SCAN+rVV10": -0.04, "RPBE": 0.06, "PBEsol": 0.0}, "binding of the last atom, against a lone adatom": {"r²SCAN+rVV10": 0.34, "RPBE": 0.55, "PBEsol": 0.42}, "energy per atom over the bulk metal": {"r²SCAN+rVV10": 1.58, "RPBE": 1.57, "PBEsol": 1.6}, "binding per atom, against free atoms": {"r²SCAN+rVV10": 5.18, "RPBE": 4.82, "PBEsol": 6.1}}, "agreement_on_the_sign": {"binding per atom, against lone adatoms": "too close to tell, as a value is within 0.04 eV of zero"}, "forms_not_found": {"heaped": "Of the heaped structures that r²SCAN+rVV10 followed, 1 reacted with the surface."}, "reacted_over_the_lowest_intact_in_r²SCAN+rVV10_eV": -3.8, "structures_in_r²SCAN+rVV10": {"surface_cell_ang": [[10.79, 0.0], [-5.39, 9.34]], "flat": {"shape": "planar", "raised_atoms": 0, "distances_between_neighbours_ang": [2.61, 2.61, 2.61], "each_atom's_nearest_in_the_slab_ang": ["H 1.96, H 2.09, H 2.09, Ru 2.71, Ru 2.71, Ru 2.86", "H 1.96, H 2.09, H 2.09, Ru 2.71, Ru 2.71, Ru 2.86", "H 1.96, H 2.09, H 2.09, Ru 2.71, Ru 2.71, Ru 2.86"], "heights_over_the_clean_slab's_highest_atom_but_H_ang": [2.35, 2.35, 2.35], "largest_move_of_a_slab_atom_but_H_ang": 0.13, "bader_charge_e": 2.0, "atoms'_Hirshfeld_moments_muB": [0.0, 0.0, 0.0], "moment_of_the_cell_muB": 0.0, "work_function_eV": 3.47, "binding_within_the_cluster_lifted_off_and_frozen_eV": 6.19, "binding_of_that_frozen_cluster_to_the_slab_eV": 9.34, "distance_to_its_periodic_image_ang": 8.2, "atoms_from_its_middle_ang": ["Nb 0.00 1.50 0.00", "Nb -1.30 -0.75 0.00", "Nb 1.30 -0.75 0.00"], "nearest_slab_atoms_ang": ["H 0.00 0.00 -1.26", "H -2.81 -0.07 -1.27", "H 1.47 -2.40 -1.27", "H 1.35 2.47 -1.27", "H -1.35 2.47 -1.27", "H 2.81 -0.07 -1.27", "H -1.46 -2.40 -1.27", "Ru 0.00 -1.60 -2.22", "Ru 1.38 0.80 -2.22", "Ru -1.38 0.80 -2.22", "Ru 0.00 3.14 -2.35", "Ru -2.72 -1.57 -2.34", "Ru 2.72 -1.57 -2.35"]}, "reacted": {"shape": "planar", "distances_between_neighbours_ang": [2.73, 2.75, 2.93], "each_atom's_nearest_in_the_slab_ang": ["H 1.94, H 1.94, H 2.11, H 2.15, Ru 2.46, Ru 2.60, Ru 2.70", "H 1.94, H 1.94, H 2.08, H 2.20, Ru 2.40, Ru 2.63, Ru 2.76", "H 1.93, H 1.94, Ru 2.45, Ru 2.66, Ru 2.70"], "heights_over_the_clean_slab's_highest_atom_but_H_ang": [2.11, 2.05, 2.07], "slab_bonds_parted": {"H–Ru": 11}, "largest_move_of_a_slab_atom_but_H_ang": 0.16, "bader_charge_e": 3.75, "atoms'_Hirshfeld_moments_muB": [0.0, 0.0, 0.0], "moment_of_the_cell_muB": 0.0, "work_function_eV": 3.93, "distance_to_its_periodic_image_ang": 7.9, "atoms_from_its_middle_ang": ["Nb 0.00 1.65 0.04", "Nb 1.37 -0.94 -0.03", "Nb -1.37 -0.71 -0.01"], "nearest_slab_atoms_ang": ["H -1.43 0.88 1.09", "H -0.08 -1.76 0.98", "H 1.21 0.60 1.14", "H 1.62 -2.99 -0.33", "H -1.08 3.28 -0.77", "H 1.60 2.69 -0.95", "H 2.98 0.21 -0.97", "Ru 0.19 -1.30 -2.09", "Ru -2.49 -1.28 -2.11", "Ru -1.17 1.05 -2.04", "Ru 1.59 1.05 -1.93", "Ru 2.97 -1.28 -2.09", "Ru 0.22 3.42 -1.99", "H -3.76 -2.00 -1.00", "Ru 1.58 -3.52 -1.94", "H 4.26 -2.05 -1.03"]}}, "lone_adatom": {"binding_against_the_free_atom_eV": {"r²SCAN+rVV10": 5.22, "RPBE": 4.75, "PBEsol": 6.1}, "in_r²SCAN+rVV10": {"each_atom's_nearest_in_the_slab_ang": ["H 2.06, H 2.06, H 2.12, Ru 2.24, Ru 2.50, Ru 2.50"], "heights_over_the_clean_slab's_highest_atom_but_H_ang": [1.8], "largest_move_of_a_slab_atom_but_H_ang": 0.12, "bader_charge_e": 1.13, "atoms'_Hirshfeld_moments_muB": [0.0], "moment_of_the_cell_muB": 0.0, "work_function_eV": 4.01}}, "free_atom's_unpaired_electrons": {"r²SCAN+rVV10": 5.0, "RPBE": 5.0, "PBEsol": 5.0}, "bulk_metal_cohesive_energy_eV": {"r²SCAN+rVV10": 6.76, "RPBE": 6.39, "PBEsol": 7.7}, "clean_slab_in_r²SCAN+rVV10": {"work_function_eV": 5.06}, "other_runs": "Those of the lone adatom, the clean slab and the other references are in this pair's record of two atoms, and each smaller cluster's in its own.", "notes_on_the_results": {"doubts": ["With 1, 2 and 3 Nb a reacted structure lies lower in r²SCAN+rVV10, so the intact ones that the energies use are only metastable.", "The program questioned the state or energy of the free atom in PBEsol (fractionally_occupied_shell)."]}, "run_times": ["relaxations with a learned potential, and not DFT, 2 runs (83 atoms): 12 to 26 s each on one shared H100.", "search for a cluster's structures on the learned potential PET-MAD-S v1.6.0 (83 atoms): 649 s on 8 vCPUs (Intel Xeon).", "search for a cluster's structures on the learned potential PET-OMat-S v1.0.0 (83 atoms): 288 s on 8 vCPUs (Intel Xeon).", "r²SCAN+rVV10 points of a first look at a cluster, in the DFT code, 3 runs (83 atoms): 10 to 13 s each on one H100.", "r²SCAN+rVV10 points of a first look at a cluster (first steps chosen on PET-MAD-S v1.6.0, corrected to them), in the DFT code, 2 runs (83 atoms): 18 to 20 s each on one H100.", "r²SCAN+rVV10 points of a first look at a cluster (first steps chosen on PET-OMat-S v1.0.0, corrected to them), in the DFT code, 3 runs (83 atoms): 17 to 19 s each on one H100.", "r²SCAN+rVV10 points that relax a cluster (first steps chosen on PET-OMat-S v1.0.0, corrected to them), in the DFT code (83 atoms): 53 s on one H100.", "r²SCAN+rVV10 points that relax a cluster, with the search for lower states (first steps chosen on PET-MAD-S v1.6.0, corrected to them), in the DFT code (83 atoms): 60 s on one H100.", "r²SCAN+rVV10 points that relax a cluster, with the search for lower states, in the DFT code (83 atoms): 50 s on one H100.", "RPBE points that relax a cluster, with the search for lower states (first steps chosen on PET-MAD-S v1.6.0, corrected to them), in the DFT code (83 atoms): 46 s on one H100.", "PBEsol points that relax a cluster, with the search for lower states (first steps chosen on PET-MAD-S v1.6.0, corrected to them), in the DFT code (83 atoms): 35 s on one H100.", "r²SCAN+rVV10 single points of a cluster lifted off its slab, with the search for lower states, in the DFT code (3 atoms): 20 s on one H100."]}